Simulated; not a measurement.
{"material": "amorphous Al₄₆Si₃₂Sr₂₂ oxide", "family": "silicate, aluminate and oxynitride glasses", "design": {"Al": 46, "Mg": 0, "Sr": 22, "La": 0, "Y": 0, "Sc": 0, "Ta": 0, "Ti": 0, "nitrogen": 0}, "nominal_atomic_percent": {"Al": 18.04, "Si": 12.55, "Sr": 8.63, "O": 60.78}, "method": "One small cell of this glass, which a learned potential quenched from the melt. r²SCAN in the DFT code relaxed the atoms without spin, in a cell whose volume the potential had set, and HSE06 was run on the result. A gap lies between a cell's highest filled and lowest empty levels at Γ, so tail and defect states count. The formation energy is from the elements' crystals and O₂ and N₂ molecules, with no correction. The quench is many orders of magnitude faster than any real melt's, and the glass has no hydrogen or pores, so a deposited film may be denser or lighter. This composition may crystallise or unmix when it is really melted.", "check_against_measurements": "None of these values has been checked against measurements.", "atoms_in_the_cell": {"Al": 14, "O": 48, "Si": 10, "Sr": 7}, "shows_crystalline_order": false, "formation_energy_ev_per_atom": -3.132, "r2scan_gap_ev": 4.05, "hse06_gap_ev": 5.119, "relaxation": {"converged": true, "steps": 7, "energy_change_ev": -0.066, "largest_force_left_ev_per_angstrom": 0.037}, "structure_from_the_learned_potential": {"cubic_cell_side_angstrom": 10.364, "positions_angstrom": {"Al": [[7.536, 1.106, 7.712], [0.153, 0.435, 8.058], [9.293, 7.907, 6.74], [2.144, 9.471, 2.386], [6.641, 7.259, 0.78], [8.656, 5.83, 2.489], [1.199, 1.568, 0.538], [9.586, 2.706, 2.725], [3.813, 5.212, 7.6], [2.064, 1.712, 3.622], [8.245, 8.913, 9.105], [6.356, 2.142, 3.056], [5.488, 7.571, 8.299], [9.157, 6.033, 9.66]], "O": [[9.281, 1.863, 7.971], [5.422, 5.988, 1.017], [5.777, 9.171, 4.367], [0.917, 3.612, 8.166], [4.437, 4.999, 3.139], [1.004, 0.557, 9.525], [6.702, 7.956, 9.525], [8.799, 7.085, 8.236], [0.147, 7.354, 5.609], [6.59, 2.489, 8.143], [5.778, 8.42, 6.795], [10.041, 2.212, 1.11], [8.078, 8.413, 5.547], [3.672, 0.819, 7.051], [6.141, 3.413, 1.754], [0.868, 9.081, 3.584], [5.578, 2.971, 4.422], [7.154, 0.375, 6.142], [2.846, 3.209, 4.086], [3.512, 3.47, 7.974], [2.023, 0.867, 2.007], [3.823, 8.922, 2.671], [3.886, 8.142, 8.782], [9.341, 9.51, 7.627], [8.084, 1.874, 3.14], [9.234, 4.081, 6.5], [9.529, 8.826, 10.294], [0.396, 2.151, 3.914], [1.776, 6.582, 3.685], [9.529, 7.144, 3.163], [6.327, 8.562, 1.864], [5.405, 5.867, 7.937], [2.356, 2.8, 10.328], [8.948, 4.323, 9.163], [2.722, 6.505, 7.031], [0.367, 6.491, 10.311], [5.552, 0.695, 2.49], [7.44, 0.14, 9.165], [2.624, 8.894, 6.443], [0.992, 0.589, 6.539], [1.704, 8.523, 0.95], [8.148, 6.249, 0.778], [9.59, 4.424, 2.875], [4.256, 4.847, 5.738], [2.71, 0.427, 4.574], [1.258, 8.272, 8.642], [2.771, 5.292, 9.369], [7.015, 5.574, 3.114]], "Si": [[2.302, 3.788, 9.043], [2.609, 7.943, 7.796], [0.609, 8.117, 10.174], [4.255, 3.923, 4.409], [0.479, 7.534, 3.988], [9.676, 3.521, 7.924], [5.823, 4.955, 2.217], [2.554, 0.173, 6.17], [5.384, 9.477, 2.776], [6.68, 9.211, 5.738]], "Sr": [[6.733, 4.313, 6.557], [2.814, 6.269, 1.212], [4.473, 1.471, 8.98], [7.836, 2.355, 0.068], [9.486, 0.23, 4.757], [0.749, 4.59, 4.968], [3.877, 7.335, 4.878]]}}, "structure_relaxed_by_dft": {"cubic_cell_side_angstrom": 10.364, "positions_angstrom": {"Al": [[7.549, 1.107, 7.703], [0.163, 0.442, 8.057], [9.311, 7.926, 6.75], [2.156, 9.463, 2.368], [6.632, 7.255, 0.785], [8.661, 5.848, 2.502], [1.188, 1.593, 0.53], [9.582, 2.719, 2.73], [3.804, 5.221, 7.618], [2.062, 1.694, 3.613], [8.248, 8.926, 9.109], [6.355, 2.145, 3.06], [5.483, 7.578, 8.306], [9.149, 6.025, 9.653]], "O": [[9.283, 1.863, 7.983], [5.407, 5.982, 1.01], [5.789, 9.182, 4.389], [0.907, 3.636, 8.176], [4.438, 4.989, 3.132], [1.024, 0.594, 9.511], [6.703, 7.958, 9.537], [8.798, 7.095, 8.237], [0.161, 7.392, 5.611], [6.603, 2.489, 8.129], [5.804, 8.474, 6.844], [10.035, 2.229, 1.113], [8.08, 8.398, 5.554], [3.719, 0.807, 7.006], [6.151, 3.417, 1.755], [0.901, 9.064, 3.58], [5.568, 2.972, 4.42], [7.2, 0.385, 6.125], [2.839, 3.206, 4.05], [3.487, 3.476, 7.963], [2.021, 0.862, 1.992], [3.83, 8.918, 2.689], [3.882, 8.143, 8.77], [9.333, 9.528, 7.629], [8.079, 1.888, 3.148], [9.223, 4.067, 6.501], [9.535, 8.825, 10.296], [0.397, 2.147, 3.909], [1.762, 6.544, 3.697], [9.531, 7.161, 3.172], [6.332, 8.547, 1.89], [5.404, 5.876, 7.916], [2.338, 2.846, 10.347], [8.941, 4.314, 9.162], [2.722, 6.508, 7.018], [0.355, 6.482, 10.322], [5.556, 0.689, 2.5], [7.418, 0.143, 9.153], [2.622, 8.894, 6.445], [1.011, 0.594, 6.539], [1.709, 8.491, 0.948], [8.142, 6.244, 0.782], [9.591, 4.438, 2.89], [4.226, 4.832, 5.727], [2.708, 0.419, 4.568], [1.252, 8.26, 8.645], [2.775, 5.31, 9.348], [7.013, 5.583, 3.107]], "Si": [[2.301, 3.802, 9.043], [2.604, 7.94, 7.797], [0.607, 8.101, 10.176], [4.244, 3.914, 4.402], [0.493, 7.529, 3.992], [9.671, 3.518, 7.926], [5.822, 4.962, 2.213], [2.566, 0.171, 6.167], [5.387, 9.473, 2.802], [6.699, 9.222, 5.754]], "Sr": [[6.712, 4.281, 6.55], [2.754, 6.178, 1.225], [4.482, 1.463, 8.947], [7.838, 2.345, 0.063], [9.496, 0.199, 4.732], [0.744, 4.564, 4.992], [3.85, 7.331, 4.885]]}}, "run_times": ["a learned potential's quench at 7 K/ps in LAMMPS, 4 melts to a run, 4 runs (398 to 400 atoms): 3,402 to 3,432 s each on 4 vCPUs (AMD EPYC).", "a learned potential's quench of 6 small cells in LAMMPS (79 atoms): 191 s on 4 vCPUs (AMD EPYC).", "r²SCAN relaxation, 6 runs (77 to 79 atoms): 32 to 51 s each on 16 vCPUs (Intel Xeon).", "r²SCAN single point, 6 runs (77 to 79 atoms): 7 to 16 s each on 16 vCPUs (Intel Xeon).", "HSE06 single point, 6 runs (77 to 79 atoms): 16 to 47 s each on 16 vCPUs (Intel Xeon)."]}